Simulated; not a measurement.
{"reaction": "B(CH3)3 + SiF2 → CH3B(CH3)SiF2CH3", "what": "Insertion in the gas: SiF2 inserts into the B–CH3 bond.", "about": "One reaction of two uncharged molecules in the gas. The first is a precursor for atomic layer or chemical vapour deposition, a fragment of one or the product of its earlier exchanges, and the other a co-reactant, etchant, by-product or radical that it may meet. Such reactions run where doses overlap, and are only analogues of those on a surface. The reaction was listed by rule, so the same pair may react faster in another way, and its molecules may never have been made. Each is taken as a monomer, though some, such as BH3 and many of Al's, dimerise. Formulas show which atoms are joined, and no multiple bonds.", "method": {"program": "PySCF 2.15.1, in Gaussian basis sets with density fitting. Elements beyond Kr have scalar-relativistic core potentials, and lighter ones no relativity.", "search": "The learned potential OrbMol-v2 searched each molecule's shapes, conformers and spins. It sought the path from random guesses with the bonds half made, and by drawing the free molecules together, and followed each saddle down on both sides. Isomers of one complex are taken to interconvert freely.", "structures": "The lowest few forms of each molecule and the lowest path's saddles were relaxed in ωB97X-D3(BJ), in def2-TZVP with def2-SVP on C and H. So were that path's intermediates, and the reactants' complex and the deepest one where the potential binds them by over 34 kJ/mol, in one whole spin. That functional also gave the harmonic vibrations (by finite differences), the dipoles, the Mayer bond orders and the Hirshfeld charges, whose free atoms are spherical, spin-restricted Hartree–Fock ones.", "energies": "Single points on those structures in def2-TZVPD, with no counterpoise correction. ωB97M-V is the main method, and each molecule has the spin that is lowest in it. Open shells are unrestricted, and so is a singlet saddle, pair's complex or molecule with a partly filled d shell, where ωB97X-D3(BJ) finds that lower. Those states were tested for stability only in that functional, from which the others start. The d⁰ molecules of Cr, Ru and Os were tested too, unless a doubt says otherwise, but are taken as open shells only where all four functionals prefer that by 8 kJ/mol or more, since exact exchange favours it. Other singlet molecules are restricted and untested. r²SCAN has no exact exchange, and usually puts barriers too low. Spin–orbit coupling is left out, but for the levels of free O, OH and halogen atoms, which are from separate first-order PBE0 runs in our DFT code.", "CCSD(T)": "On restricted Hartree–Fock orbitals with a frozen core, in def2-TZVPP, plus MP2's change on going to def2-QZVPP. It isn't extrapolated to a complete basis. Transition metals' outer s and p shells, and the d shells of Ga to Br and In to I, are correlated in these valence bases with no counterpoise correction, which overbinds their saddles and complexes (by up to 26 kJ/mol, or 39%, in a few tests in MP2).", "thermal_terms": "Ideal gases at 1 bar, of rigid rotors with unscaled harmonic vibrations, each in one conformer. The entropy of modes under about 100 cm⁻¹ is damped by Grimme's formula. All the methods share these terms."}, "known_errors": ["Against measurements on small molecules, ωB97M-V missed three of our five marks. Its reaction enthalpies are off by 7 kJ/mol on average (8%) in 27 cases with no transition metal, which passed, and by 20 (24%) in 14 with one, which missed. Its 16 rates of abstraction are off threefold on average, which passed. Its 12 other rates are off twentyfold, and their changes between like cases by 106%, which missed. The worst are its only two of transition metals: Ti(NMe2)4 with NH3 is ten million times too slow, for no known reason, and Fe(CO)4 with H2, which changes spin, 20,000 times too fast. Its 20 activation energies are off by 7 kJ/mol (42%), which missed. In that order CCSD(T), which lacks that Ti case, is off by 6%, 16%, elevenfold, eightfold and 21%. Four more cases have no calculated rate. Nearly all the rates are of silanes and germanes, and none is of Mo, W, Ru, Rh or Ir, nor of an exchange between centres, a silylation, an addition to an oxo or a transfer of O.", "In 47 random cases with a rate, most of them small, a separate search from other random starts gave one over ten times higher in 1 (2%), by 300,000 times, and over ten times lower in 2.", "DFT refines only the potential's lowest saddle for a stage, unless that fails. "], "molecules": {"B(CH3)3": {"spin": "singlet", "reacting_bonds": ["B–C 1.58 Å, order 1.19"], "charges_e": ["B +0.20"], "dipole_D": 0.02, "symmetry_number": 6}, "SiF2": {"spin": "singlet", "dipole_D": 1.09, "symmetry_number": 2}, "CH3B(CH3)SiF2CH3": {"spin": "singlet", "reacting_bonds": ["B–Si 2.02 Å, order 0.93", "Si–C 1.85 Å, order 1.13"], "charges_e": ["B +0.11", "Si +0.43"], "dipole_D": 2.68, "symmetry_number": 1}}, "the_parted_bond_in_the_product": "B–C 3.29 Å, order 0.00", "reaction_enthalpy_at_298_K_kJ_mol": {"ωB97M-V": -103.0, "PW6B95-D3(BJ)": -113.9, "PBE0-D3(BJ)": -129.6, "r²SCAN-D4": -134.4, "CCSD(T)": -116.8, "range": "31.4 kJ/mol, 26% of their mean size", "signs": "agree"}, "of_which_zero_point_kJ_mol": 6.6, "reaction_entropy_at_298_K_J_mol_K": -150.6, "ωB97M-V_reaction_free_energy_at_1_bar_kJ_mol": {"100 °C": -46.8, "200 °C": -31.9, "300 °C": -17.3, "400 °C": -3.0}, "paths": [{"whole_spin": "singlet", "tries": 128, "path": "The lowest found, which DFT didn't confirm whole, so it has no rate. A lower one may exist.", "stages": [{"no_saddle_in_DFT": "The potential has one between the reactants' complex and the product. DFT converged one from it, but its descents didn't reach those minima.", "electronic_energy_of_the_potentials_saddle_over_the_free_reactants_kJ_mol": {"ωB97M-V": -4.6, "PW6B95-D3(BJ)": -15.9, "PBE0-D3(BJ)": -25.5, "r²SCAN-D4": -27.5, "range": "22.9 kJ/mol, 125% of their mean size", "signs": "agree"}}]}], "run_times": ["search over shapes, conformers and spins, with the learned potential OrbMol-v2, 3 runs (3 to 16 atoms): 10 to 31 s each on 4 vCPUs (AMD EPYC).", "ωB97X-D3(BJ) relaxations and vibrations, and single points in four functionals, in PySCF, 2 runs (3 to 13 atoms): 40 to 238 s each on 4 vCPUs (AMD EPYC).", "ωB97X-D3(BJ) relaxations and vibrations, and single points in four functionals, in PySCF (16 atoms): 702 s on 8 vCPUs (AMD EPYC).", "search for a reaction's path, with the learned potential OrbMol-v2, 2 runs (16 atoms): 352 to 380 s each on 16 vCPUs (AMD EPYC).", "ωB97X-D3(BJ) saddle search and vibrations, and single points in four functionals, in PySCF (16 atoms): 4,291 s on 8 vCPUs (AMD EPYC).", "CCSD(T) in a triple-zeta basis, and MP2 in that and a quadruple-zeta one, in PySCF (13 atoms): 343 s on 8 vCPUs (AMD EPYC).", "CCSD(T) in a triple-zeta basis, and MP2 in that and a quadruple-zeta one, in PySCF (3 atoms): 43 s on 4 vCPUs (AMD EPYC).", "CCSD(T) in a triple-zeta basis, and MP2 in that and a quadruple-zeta one, in PySCF (16 atoms): 1,517 s on 16 vCPUs (AMD EPYC)."]}